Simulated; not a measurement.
{"material": "F-43m BAs(111)B on P6₃/mmc BN(0001)", "family": "junctions of semiconductors and insulators", "design": {"substrate": "BN", "film": "BAs", "fit": 1}, "method": "One abrupt interface between two stoichiometric slabs in vacuum, at 0 K, with the film strained to the substrate. Indices are on the axes of each space group's standard setting. Each crystal was relaxed beforehand in r²SCAN+rVV10 in VASP. The learned potential PET-MAD ranked its faces and endings, and with D3 chose the arrangement, and but for magnetic metals and some other magnets set the film's thinning and inner displacements and each slab's far face, which DFT holds as they are. r²SCAN+rVV10 in our DFT code (PAW, 480 eV, dipole correction) relaxed up to 6 Å on each side of the interface, and the same atoms of each slab alone, for up to three pairs of endings. The values are those of the pair with the highest work of separation less the cost of its two cuts, which is the potential's less what the bare slabs gain in DFT. Band edges are those of the unstrained bulk crystals in HSE06, plus any spin–orbit shift, lined up by the atoms' potentials in each slab's middle, and followed to the interface along any field there. The spin–orbit shifts of BAs are from r²SCAN in VASP. A bare slab's levels follow its field only until a band edge reaches the Fermi level, but the dipole follows it all the way, as the joined cell's levels do.", "check_against_measurements": {"summary": "The valence offsets were compared with published measurements on 103 pairs, whatever face was measured, and the conduction offsets on 40, many of them derived from measured gaps. They were 0.91 and 0.93 eV off (root mean square). Half of the valence offsets were within 0.38 eV, but 19 missed by over 1 eV, and the worst by 3.9 eV. Sorted afterwards, those with a face that is said to be made neutral by a partly filled plane, or with a warning of a field, did no better than predicting no change, and those with a gap of over 6 eV were about 1.2 eV off. The work and the dipole are unchecked. About a fifth of the library was added after this comparison: most of its magnets, ordered alloys and semimetals, every crystal of over 24 atoms, and those with Pr, Nd or a noble gas.", "properties": {"valence offset": {"bar": "missed, with a mean error in a change of 0.92 eV, against a bar of 0.35 and 1.76 for predicting no change", "least_change_taken_as_resolved": "0.95 eV"}, "conduction offset": {"bar": "missed, with a mean error in a change of 0.70 eV, against a bar of 0.35 and 1.42 for predicting no change", "least_change_taken_as_resolved": "0.95 eV"}}}, "known_limit": "Our DFT code often warns that a k-mesh, which is shifted off Γ, lacks the crystal's symmetry. For 107 bulk crystals with that warning, the HSE06 gaps were within 0.1 eV of VASP's. Its effect on the slabs is untested.", "warnings": ["Nothing tests how far the two crystals would react in time, or whether this interface could be grown. Other faces, endings or oxygen contents can give very different values."], "caution": "Some of these results are doubtful; see the notes after them.", "substrate": {"formula": "BN", "space_group": "P6_3/mmc", "lattice_lengths_A": [2.502, 2.502, 6.471], "face": "(0001)", "cells_in_the_ending": 1, "outer_planes_before_relaxing": "BN, BN at 3.2 Å", "on_the_relaxed_bare_face": "each element's outermost atom lies at a depth of 0.0 Å for B and 0.0 Å for N", "hse06_gap_eV": 5.5, "r2scan_rvv10_gap_without_spin_orbit_coupling_eV": 4.72, "spin_orbit_coupling_included": false, "bare_ionisation_energy_eV": 6.57, "bare_electron_affinity_eV": 1.07}, "film": {"formula": "BAs", "space_group": "F-43m", "lattice_lengths_A": [4.78, 4.78, 4.78], "face": "(111)B", "cells_in_the_ending": 4, "outer_planes_before_relaxing": "As₃, B₄ at 0.7 Å, As₄ at 2.8 Å", "on_the_relaxed_bare_face": "each element's outermost atom lies at a depth of 0.0 Å for As and 1.0 Å for B", "note": "The lattice lengths are the unstrained crystal's, and the bare levels the strained film's.", "hse06_gap_eV": 1.75, "r2scan_rvv10_gap_without_spin_orbit_coupling_eV": 1.34, "spin_orbit_coupling_included": true, "bare_ionisation_energy_eV": null, "bare_electron_affinity_eV": null}, "fit": "4 cells of BAs(111)B on 7 of BN(0001), with [1-10] along [5-4-10], in 38.0 Å² and 148 atoms; the film is strained by −2.1% and −2.1% in the plane and +0.5% along its normal", "values": {"valence_offset_eV": 1.31, "conduction_offset_eV": -2.44, "work_of_separation_J_per_m2": 0.27, "shortest_distance_across_A": 3.48, "interface_dipole_eV": 0.28, "alignment": "straddling (type I), with the lower conduction edge in BAs and the higher valence edge in BAs"}, "standard_errors": {}, "definitions": {"valence_offset_eV": "The film's valence edge less the substrate's.", "conduction_offset_eV": "The film's conduction edge less the substrate's.", "work_of_separation_J_per_m2": "The energy to part the interface into two relaxed slabs, with the film still strained.", "shortest_distance_across_A": "The shortest distance between an atom of the substrate and one of the film.", "interface_dipole_eV": "How far joining raises the film's levels against the substrate's, from where a common vacuum level puts them."}, "search": ["the learned potential PET-MAD, with D3's dispersion, relaxed 32 placings of 2 pairs of endings, and has a work of separation of 0.32 J/m² for this one", "BN ends, before relaxing and in one cell of its face, in BN, BN at 3.2 Å", "BAs(111)B is made neutral by a partly filled outer plane, and ends, before relaxing and in 4 cells of its face, in As₃, B₄ at 0.7 Å, As₄ at 2.8 Å"], "other_endings": ["in the same DFT with BAs ending in B, As₄ at 2.1 Å, B₄ at 2.8 Å, which ranks 0.08 J/m² behind: valence offset +1.79 eV, conduction offset −1.96 eV, dipole +0.38 eV and work of separation 0.34 J/m², with a bare ionisation energy of 5.16 eV for BAs and B–N nearest across (its joined cell's furthest atom, of B, moved 2.33 Å; less sure, for states deep in a bare slab's gap, a rearranged joined cell and a rearranged bare slab)"], "bonding": "shortest distance across 3.48 Å (As–B, the film's atom first); contacts within 1.17 times their covalent radii and 0.7 Å of both atoms' shortest: none", "structure": {"cell_A": [[-1.251, 6.501, 0.0], [-5.005, -4.334, 0.0], [0.0, 0.0, 56.0]], "symbols": "B N B N B N B N B N B N B N B N B N B N B N B N B N B N B N B N B N B N B N B N B N B N B N B N B N B N B N B N B N B N B N B N B N B N B N B N B N B N B N B N B N B N As B B B B As As As As B B B B As As As As B B B B As As As As B B B B As As As As B B B B As As As As B B B B As As As As B B B B As As As As B B B B As As As", "substrate_atoms": 84, "positions_from_the_learned_potential_A": [[-3.74, -0.72, 6.96], [-2.49, -1.44, 6.96], [-2.51, -1.45, 10.29], [-3.76, -0.73, 10.29], [-3.75, -0.72, 13.65], [-2.5, -1.44, 13.65], [-2.5, -1.44, 16.89], [-3.75, -0.72, 16.89], [-3.72, -0.71, 20.25], [-2.47, -1.44, 20.24], [-2.45, -1.44, 23.58], [-3.71, -0.71, 23.58], [-4.99, 1.44, 6.96], [-3.74, 0.72, 6.96], [-3.76, 0.71, 10.29], [-5.01, 1.44, 10.29], [-5.0, 1.44, 13.65], [-3.75, 0.72, 13.65], [-3.75, 0.72, 16.89], [-5.0, 1.44, 16.89], [-4.98, 1.45, 20.25], [-3.72, 0.73, 20.24], [-3.7, 0.73, 23.58], [-4.96, 1.45, 23.58], [-2.49, 1.44, 6.96], [-1.23, 0.72, 6.96], [-1.26, 0.71, 10.29], [-2.51, 1.44, 10.29], [-2.5, 1.44, 13.65], [-1.25, 0.72, 13.65], [-1.25, 0.72, 16.89], [-2.5, 1.44, 16.89], [-2.47, 1.45, 20.25], [-1.22, 0.73, 20.24], [-1.2, 0.73, 23.56], [-2.45, 1.45, 23.55], [-3.74, 3.61, 6.96], [-2.49, 2.89, 6.96], [-2.51, 2.88, 10.29], [-3.76, 3.6, 10.29], [-3.75, 3.61, 13.65], [-2.5, 2.89, 13.65], [-2.5, 2.89, 16.89], [-3.75, 3.61, 16.89], [-3.72, 3.62, 20.25], [-2.47, 2.9, 20.24], [-2.45, 2.9, 23.58], [-3.7, 3.62, 23.57], [-4.99, -2.89, 6.96], [-4.99, 2.89, 6.96], [-5.01, 2.88, 10.29], [-5.01, -2.9, 10.29], [-5.0, -2.89, 13.65], [-5.0, 2.89, 13.65], [-5.0, 2.89, 16.89], [-5.0, -2.89, 16.89], [-4.98, -2.88, 20.25], [-4.98, 2.9, 20.24], [-4.95, 2.9, 23.57], [-4.96, -2.88, 23.55], [-1.23, 3.61, 6.96], [-4.99, -1.44, 6.96], [-5.01, -1.45, 10.29], [-1.26, 3.6, 10.29], [-1.25, 3.61, 13.65], [-5.0, -1.44, 13.65], [-5.0, -1.44, 16.89], [-1.25, 3.61, 16.89], [-1.22, 3.62, 20.25], [-4.98, -1.44, 20.25], [-4.95, -1.44, 23.58], [-1.2, 3.62, 23.6], [-1.23, -0.72, 6.96], [-1.23, 5.06, 6.96], [-1.26, 5.05, 10.29], [-1.26, -0.73, 10.29], [-1.25, -0.72, 13.65], [-1.25, 5.06, 13.65], [-1.25, 5.06, 16.89], [-1.25, -0.72, 16.89], [-1.22, -0.71, 20.25], [-1.22, 5.06, 20.25], [-1.2, 5.07, 23.59], [-1.2, -0.71, 23.56], [-2.38, -1.47, 49.04], [-3.52, -0.16, 47.58], [-4.21, 3.38, 47.58], [-1.93, 5.35, 47.58], [-1.13, 2.13, 47.02], [-2.4, 3.59, 46.69], [-1.76, 0.31, 46.7], [-4.24, -1.83, 46.7], [-4.89, 1.41, 47.24], [-1.76, 0.33, 44.63], [-2.38, 3.58, 44.63], [-4.88, 1.41, 44.87], [-4.26, -1.84, 44.63], [-5.5, -0.37, 44.02], [-4.87, -3.66, 44.02], [-2.38, -1.48, 43.97], [-3.03, 1.77, 44.02], [-4.89, -3.64, 41.94], [-5.51, -0.39, 41.94], [-3.01, 1.77, 41.94], [-2.38, -1.48, 41.94], [-3.64, -0.03, 41.24], [-4.26, 3.22, 41.24], [-1.76, 5.38, 41.24], [-1.13, 2.13, 41.24], [-4.26, 3.22, 39.17], [-3.63, -0.03, 39.17], [-1.13, 2.13, 39.17], [-1.76, 5.38, 39.17], [-1.76, 0.33, 38.46], [-2.38, 3.58, 38.46], [-4.89, 1.41, 38.46], [-4.26, -1.84, 38.46], [-2.38, 3.58, 36.39], [-1.76, 0.33, 36.39], [-4.26, -1.84, 36.39], [-4.89, 1.41, 36.39], [-4.89, -3.65, 35.68], [-5.51, -0.39, 35.68], [-3.01, 1.77, 35.68], [-2.38, -1.48, 35.68], [-5.51, -0.39, 33.62], [-4.89, -3.64, 33.62], [-2.38, -1.48, 33.62], [-3.01, 1.77, 33.62], [-4.26, 3.22, 32.91], [-3.64, -0.03, 32.91], [-1.13, 2.13, 32.91], [-1.76, 5.38, 32.91], [-3.63, -0.03, 30.8], [-4.26, 3.22, 30.96], [-1.76, 5.39, 30.8], [-1.13, 2.13, 30.8], [-2.42, 3.57, 30.13], [-1.76, 0.33, 30.09], [-4.23, -1.87, 30.13], [-4.87, 1.45, 30.13], [-1.76, 0.32, 28.04], [-3.23, 3.42, 28.24], [-4.6, 2.22, 28.24], [-3.69, -2.49, 28.24], [-4.93, -3.66, 27.04], [-2.37, -1.43, 27.03], [-2.98, 1.74, 27.04]], "relaxed_positions_A": [[-3.74, -0.72, 6.96], [-2.49, -1.44, 6.96], [-2.51, -1.45, 10.29], [-3.76, -0.73, 10.29], [-3.75, -0.72, 13.65], [-2.5, -1.44, 13.65], [-2.5, -1.44, 16.89], [-3.75, -0.72, 16.89], [-3.72, -0.71, 20.16], [-2.47, -1.43, 20.16], [-2.43, -1.42, 23.5], [-3.68, -0.7, 23.5], [-4.99, 1.44, 6.96], [-3.74, 0.72, 6.96], [-3.76, 0.71, 10.29], [-5.01, 1.44, 10.29], [-5.0, 1.44, 13.65], [-3.75, 0.72, 13.65], [-3.75, 0.72, 16.89], [-5.0, 1.44, 16.89], [-4.97, 1.46, 20.16], [-3.72, 0.73, 20.16], [-3.68, 0.75, 23.49], [-4.93, 1.47, 23.5], [-2.49, 1.44, 6.96], [-1.23, 0.72, 6.96], [-1.26, 0.71, 10.29], [-2.51, 1.44, 10.29], [-2.5, 1.44, 13.65], [-1.25, 0.72, 13.65], [-1.25, 0.72, 16.89], [-2.5, 1.44, 16.89], [-2.47, 1.46, 20.16], [-1.22, 0.73, 20.16], [-1.18, 0.75, 23.48], [-2.43, 1.47, 23.48], [-3.74, 3.61, 6.96], [-2.49, 2.89, 6.96], [-2.51, 2.88, 10.29], [-3.76, 3.6, 10.29], [-3.75, 3.61, 13.65], [-2.5, 2.89, 13.65], [-2.5, 2.89, 16.89], [-3.75, 3.61, 16.89], [-3.72, 3.62, 20.16], [-2.47, 2.9, 20.16], [-2.43, 2.92, 23.49], [-3.68, 3.64, 23.49], [-4.99, -2.89, 6.96], [-4.99, 2.89, 6.96], [-5.01, 2.88, 10.29], [-5.01, -2.9, 10.29], [-5.0, -2.89, 13.65], [-5.0, 2.89, 13.65], [-5.0, 2.89, 16.89], [-5.0, -2.89, 16.89], [-4.97, -2.88, 20.16], [-4.97, 2.9, 20.16], [-4.94, 2.92, 23.49], [-4.94, -2.86, 23.48], [-1.23, 3.61, 6.96], [-4.99, -1.44, 6.96], [-5.01, -1.45, 10.29], [-1.26, 3.6, 10.29], [-1.25, 3.61, 13.65], [-5.0, -1.44, 13.65], [-5.0, -1.44, 16.89], [-1.25, 3.61, 16.89], [-1.22, 3.62, 20.16], [-4.97, -1.43, 20.16], [-4.94, -1.42, 23.49], [-1.18, 3.64, 23.51], [-1.23, -0.72, 6.96], [-1.23, 5.06, 6.96], [-1.26, 5.05, 10.29], [-1.26, -0.73, 10.29], [-1.25, -0.72, 13.65], [-1.25, 5.06, 13.65], [-1.25, 5.06, 16.89], [-1.25, -0.72, 16.89], [-1.22, -0.71, 20.16], [-1.22, 5.07, 20.16], [-1.18, 5.08, 23.5], [-1.18, -0.69, 23.5], [-2.39, -1.48, 49.05], [-3.54, -0.17, 47.6], [-4.22, 3.37, 47.59], [-1.94, 5.35, 47.59], [-1.15, 2.13, 47.04], [-2.41, 3.59, 46.71], [-1.78, 0.3, 46.71], [-4.25, -1.84, 46.71], [-4.9, 1.41, 47.25], [-1.77, 0.32, 44.65], [-2.39, 3.57, 44.65], [-4.9, 1.41, 44.89], [-4.28, -1.85, 44.65], [-5.52, -0.37, 44.03], [-4.88, -3.67, 44.03], [-2.4, -1.48, 43.98], [-3.05, 1.76, 44.03], [-4.9, -3.65, 41.96], [-5.52, -0.4, 41.96], [-3.02, 1.77, 41.96], [-2.4, -1.48, 41.96], [-3.65, -0.04, 41.25], [-4.27, 3.21, 41.25], [-1.77, 5.38, 41.25], [-1.15, 2.13, 41.25], [-4.27, 3.21, 39.18], [-3.65, -0.04, 39.18], [-1.15, 2.13, 39.18], [-1.77, 5.38, 39.18], [-1.77, 0.32, 38.47], [-2.4, 3.57, 38.47], [-4.9, 1.41, 38.47], [-4.27, -1.85, 38.47], [-2.4, 3.57, 36.41], [-1.77, 0.32, 36.41], [-4.27, -1.85, 36.41], [-4.9, 1.41, 36.41], [-4.9, -3.65, 35.7], [-5.52, -0.4, 35.7], [-3.02, 1.77, 35.7], [-2.4, -1.48, 35.7], [-5.52, -0.4, 33.63], [-4.9, -3.65, 33.63], [-2.4, -1.48, 33.63], [-3.02, 1.77, 33.63], [-4.27, 3.21, 32.92], [-3.65, -0.04, 32.92], [-1.15, 2.13, 32.92], [-1.77, 5.38, 32.92], [-3.64, -0.04, 30.81], [-4.28, 3.21, 30.98], [-1.78, 5.38, 30.81], [-1.15, 2.11, 30.81], [-2.45, 3.56, 30.16], [-1.77, 0.32, 30.06], [-4.24, -1.88, 30.15], [-4.89, 1.45, 30.16], [-1.77, 0.33, 27.99], [-3.28, 3.39, 28.28], [-4.62, 2.24, 28.27], [-3.7, -2.53, 28.27], [-4.94, -3.68, 26.97], [-2.39, -1.46, 26.98], [-3.01, 1.73, 26.98]], "largest_force_eV_per_A": 0.08}, "notes_on_the_results": {"warnings": ["The slab of BAs carries a field, by which its levels are put 0.28 eV higher at the interface than in its middle. The values are less sure for that.", "Alone, the slab of BAs has states deep in its gap, as a face that isn't fully reconstructed does. Its bare levels, the dipole and the work may therefore be far from a real surface's, and so may the line-up where the crystals hardly bond.", "The joined cell has next to no gap in r²SCAN, so the offsets depend on how the states there are filled."], "why_null": "Values of bare_ionisation_energy_eV and bare_electron_affinity_eV that aren't known to be sound are left out."}, "run_times": ["structure search with the learned potential PET-MAD and D3 (148 atoms): 514 s on 16 vCPUs (AMD EPYC).", "r²SCAN+rVV10 potentials and edges of a bulk crystal in our DFT code, 2 runs (2 to 4 atoms): 3 to 4 s each on 16 vCPUs (AMD EPYC).", "HSE06 band edges of a bulk crystal in our DFT code, 2 runs (2 to 4 atoms): 4 to 8 s each on 16 vCPUs (AMD EPYC, Intel Xeon).", "r²SCAN+rVV10 relaxation of a slab in our DFT code, 5 runs (64 to 148 atoms): 52 to 836 s each on 16 vCPUs (AMD EPYC).", "r²SCAN+rVV10 single point of a slab in our DFT code, 5 runs (64 to 148 atoms): 19 to 189 s each on 16 vCPUs (AMD EPYC).", "HSE06 band edges of BN, at listed points and over the zone, in our DFT code (4 atoms): 6 s on 16 vCPUs (AMD EPYC).", "HSE06 band edges of BAs, at listed points and over the zone, in our DFT code (2 atoms): 9 s on 16 vCPUs (AMD EPYC)."]}